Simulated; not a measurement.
{"formula": "CmH2Cl", "space_group": "P-3m1", "property": "effective masses", "method": {"name": "r²SCAN+rVV10 without spin–orbit coupling or phonons, as the bare bands' conductivity masses, averaged over each edge's carriers at 300 K", "program": "The DFT code and BoltzTraP2 26.3.1", "known_error": "We have no test on magnets or on bands as narrow as its electrons', whose masses depend strongly on the functional, and whose real carriers often hop as small polarons."}, "notes": ["A carrier's mass is the harmonic mean over directions.", "The distance to the next band is the least at one k-point, among the states within 0.1 eV of the edge.", "The moments are held in their order, which a real crystal may have lost at 300 K. Another order, even of nearly the same energy, can halve or double a heavy mass.", "Values are capped at 50 mₑ. A heavier mass is only rough, and the interpolation's noise can make it far too light.", "In reality an actinide's 5f bands are much changed by spin–orbit coupling and by correlation, which are left out, so the figures for any edge that is made of them are only a rough guide.", "The remaining notes are on the crystal's structure and ground state.", "Nearly all the compounds of Cm from which the hull is built are copies of like elements' compounds, so a missing competing phase is likelier than usual.", "The gap in r²SCAN+rVV10 is typically 20 to 30% too narrow, by our tests.", "r²SCAN+rVV10 can choose the wrong magnetic order, or give one to a crystal that really has none."], "structure": {"cell": {"a": 3.795, "c": 9.836}, "sites": [["Cm", "2d", "1/3", "2/3", 0.1675], ["H", "2c", 0, 0, 0.1434], ["H", "2d", "1/3", "2/3", 0.9377], ["Cl", "2d", "1/3", "2/3", 0.65]], "relaxed_in": "r²SCAN+rVV10", "starting_structure": "a guess, made by putting other elements into another crystal's structure, with its cell estimated from like compounds, by learned potentials and a fit to DFT's volumes"}, "values": {"electron_mass_mₑ": 4.8, "electron_masses_by_direction_mₑ": {"in the ab plane": 3.4, "along c": 27}, "electron_density_of_states_mass_mₑ": 7.0, "effective_density_of_conduction_states_at_300_K_per_cm3": 4.6e+20, "distance_to_the_next_conduction_band_of_its_spin_eV": 0.01, "hole_mass_mₑ": 0.54, "hole_masses_by_direction_mₑ": {"in the ab plane": 0.36, "along c": "over 50"}, "hole_density_of_states_mass_mₑ": 1.3, "effective_density_of_valence_states_at_300_K_per_cm3": 3.8e+19, "distance_to_the_next_valence_band_of_its_spin_eV": 1.06}, "ground_state": {"method": "r²SCAN+rVV10", "program": "dft", "energy_above_hull_meV_per_atom": 0, "magnetic_order": "antiferromagnetic"}, "notes_on_the_results": {"notes": ["Holes: 0.36 mₑ in the ab plane and 18000 along c, with a harmonic mean of 0.54. Their density-of-states mass, with all bands and valleys, is 1.33 mₑ. At the edge's own wavevector, the next band of its spin lies 1.22 eV lower. Among the states within 0.1 eV of the edge, that vertical distance falls to about 1.06 eV.", "The magnetic cell is twice as large as the crystal's primitive cell. That folds the bands, so the next band can be the same one, brought from another wavevector."]}, "run_times": {"this_property": ["r²SCAN+rVV10 single point with band energies, 7 runs (16 atoms, 200 k-points, spin-polarised): from 20 s (bands at 85 k-points) to 84 s (bands at 257 k-points) on 16 vCPUs, summing to 5.4 min.", "BoltzTraP2, band interpolation and Boltzmann transport (16 atoms, 14 bands, 664 irreducible k-points): 36 s on 4 vCPUs (AMD EPYC).", "Together these used 89 vCPU-minutes."]}}